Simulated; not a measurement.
{"material": "Fm-3m MgSe(100) on Pnma Ba₃GeO(010)", "family": "junctions of semiconductors and insulators", "design": {"substrate": "Ba3GeO", "film": "MgSe", "fit": 1}, "method": "One abrupt interface between two stoichiometric slabs in vacuum, at 0 K, with the film strained to the substrate. Indices are on the axes of each space group's standard setting. Each crystal was relaxed beforehand in r²SCAN+rVV10 in VASP. The learned potential PET-MAD ranked its faces and endings, and with D3 chose the arrangement, and but for magnetic metals and some other magnets set the film's thinning and inner displacements and each slab's far face, which DFT holds as they are. r²SCAN+rVV10 in our DFT code (PAW, 480 eV, dipole correction) relaxed up to 6 Å on each side of the interface, and the same atoms of each slab alone, for up to three pairs of endings. The values are those of the pair with the highest work of separation less the cost of its two cuts, which is the potential's less what the bare slabs gain in DFT. Band edges are those of the unstrained bulk crystals in HSE06, plus any spin–orbit shift from r²SCAN in VASP, lined up by the atoms' potentials in each slab's middle, and followed to the interface along any field there.", "check_against_measurements": {"summary": "The valence offsets were compared with published measurements on 103 pairs, whatever face was measured, and the conduction offsets on 40, many of them derived from measured gaps. They were 0.91 and 0.93 eV off (root mean square). Half of the valence offsets were within 0.38 eV, but 19 missed by over 1 eV, and the worst by 3.9 eV. Sorted afterwards, those with a face that is said to be made neutral by a partly filled plane, or with a warning of a field, did no better than predicting no change, and those with a gap of over 6 eV were about 1.2 eV off. The work and the dipole are unchecked. About a fifth of the library was added after this comparison: most of its magnets, ordered alloys and semimetals, every crystal of over 24 atoms, and those with Pr, Nd or a noble gas.", "properties": {"valence offset": {"bar": "missed, with a mean error in a change of 0.92 eV, against a bar of 0.35 and 1.76 for predicting no change", "least_change_taken_as_resolved": "0.95 eV"}, "conduction offset": {"bar": "missed, with a mean error in a change of 0.70 eV, against a bar of 0.35 and 1.42 for predicting no change", "least_change_taken_as_resolved": "0.95 eV"}}}, "known_limit": "Our DFT code often warns that a k-mesh, which is shifted off Γ, lacks the crystal's symmetry. For 107 bulk crystals with that warning, the HSE06 gaps were within 0.1 eV of VASP's. Its effect on the slabs is untested.", "warnings": ["Nothing tests how far the two crystals would react in time, or whether this interface could be grown. Other faces, endings or oxygen contents can give very different values."], "caution": "Some of these results are doubtful; see the notes after them.", "substrate": {"formula": "Ba3GeO", "space_group": "Pnma", "lattice_lengths_A": [7.586, 10.701, 7.507], "face": "(010)", "cells_in_the_ending": 1, "outer_planes_before_relaxing": "O, Ba₂ at 0.4 Å, Ba₂Ge₂ at 2.7 Å (the cut goes through a plane of O₂, and leaves it partly filled, with O)", "on_the_relaxed_bare_face": "each element's outermost atom lies at a depth of 0.0 Å for O, 0.1 Å for Ba and 2.3 Å for Ge", "hse06_gap_eV": 0.58, "r2scan_rvv10_gap_without_spin_orbit_coupling_eV": 0.47, "spin_orbit_coupling_included": true, "bare_ionisation_energy_eV": 1.96, "bare_electron_affinity_eV": 1.38}, "film": {"formula": "MgSe", "space_group": "Fm-3m", "lattice_lengths_A": [5.451, 5.451, 5.451], "face": "(100)", "cells_in_the_ending": 1, "outer_planes_before_relaxing": "MgSe, MgSe at 2.7 Å", "on_the_relaxed_bare_face": "each element's outermost atom lies at a depth of 0.0 Å for Se and 0.3 Å for Mg", "note": "The lattice lengths are the unstrained crystal's, and the bare levels the strained film's.", "hse06_gap_eV": 2.54, "r2scan_rvv10_gap_without_spin_orbit_coupling_eV": 2.47, "spin_orbit_coupling_included": true, "bare_ionisation_energy_eV": 5.54, "bare_electron_affinity_eV": 3.0}, "fit": "4 cells of MgSe(100) on 1 of Ba₃GeO(010), with [01-1] along [001], in 57.0 Å² and 106 atoms; the film is strained by −1.6% and −2.6% in the plane and +1.4% along its normal", "values": {"valence_offset_eV": -2.27, "conduction_offset_eV": -0.31, "work_of_separation_J_per_m2": 0.7, "shortest_distance_across_A": 1.93, "interface_dipole_eV": 1.31, "alignment": "staggered (type II), with the lower conduction edge in MgSe and the higher valence edge in Ba₃GeO"}, "standard_errors": {}, "definitions": {"valence_offset_eV": "The film's valence edge less the substrate's.", "conduction_offset_eV": "The film's conduction edge less the substrate's.", "work_of_separation_J_per_m2": "The energy to part the interface into two relaxed slabs, with the film still strained.", "shortest_distance_across_A": "The shortest distance between an atom of the substrate and one of the film.", "interface_dipole_eV": "How far joining raises the film's levels against the substrate's, from where a common vacuum level puts them."}, "search": ["the learned potential PET-MAD, with D3's dispersion, relaxed 32 placings, and has a work of separation of 0.85 J/m² for this one", "Ba₃GeO ends, before relaxing and in one cell of its face, in O, Ba₂ at 0.4 Å, Ba₂Ge₂ at 2.7 Å (the cut goes through a plane of O₂, and leaves it partly filled, with O)", "MgSe ends, before relaxing and in one cell of its face, in MgSe, MgSe at 2.7 Å"], "other_endings": [], "bonding": "shortest distance across 1.93 Å (Mg–O, the film's atom first); contacts within 1.17 times their covalent radii and 0.7 Å of both atoms' shortest: Mg–O 1.8 per nm² at 1.93 Å, Se–Ba 3.5 per nm² at 3.19–3.22 Å", "structure": {"cell_A": [[7.507, 0.0, 0.0], [0.0, 7.586, 0.0], [0.0, 0.0, 60.48]], "symbols": "O Ba Ba Ba Ba Ge Ge Ba Ba O O Ba Ba Ba Ba Ge Ge Ba Ba O O Ba Ba Ba Ba Ge Ge Ba Ba O O Ba Ba Ba Ba Ge Ge Ba Ba O O Ba Ba Ba Ba Ge Ge Ba Ba O Mg Se Mg Se Mg Se Mg Se Mg Se Mg Se Mg Se Mg Se Mg Se Mg Se Mg Se Mg Se Mg Se Mg Se Mg Se Mg Se Mg Se Mg Se Mg Se Mg Se Mg Se Mg Se Mg Se Mg Se Mg Se Mg Se Mg Se Mg Se", "substrate_atoms": 50, "positions_from_the_learned_potential_A": [[4.15, 3.68, 7.45], [5.69, 5.38, 7.62], [5.2, 1.67, 7.51], [0.66, 0.15, 9.77], [2.91, 3.92, 9.59], [7.21, 3.42, 9.74], [3.86, 7.31, 9.84], [5.33, 1.65, 12.0], [5.84, 5.4, 11.97], [0.06, 7.57, 12.33], [3.68, 3.78, 12.42], [2.14, 5.96, 12.82], [1.61, 2.16, 12.82], [6.97, 7.48, 15.09], [4.3, 3.69, 15.09], [0.07, 4.03, 15.09], [3.68, 0.24, 15.09], [1.61, 2.16, 17.36], [2.14, 5.96, 17.36], [3.75, 3.79, 17.77], [0.0, 0.0, 17.77], [5.9, 5.42, 18.17], [5.36, 1.63, 18.17], [0.54, 0.11, 20.44], [3.21, 3.9, 20.44], [7.44, 3.56, 20.44], [3.82, 7.35, 20.44], [5.36, 1.63, 22.71], [5.9, 5.42, 22.71], [0.0, 0.0, 23.12], [3.75, 3.79, 23.12], [2.14, 5.96, 23.52], [1.61, 2.16, 23.52], [6.97, 7.48, 25.79], [4.3, 3.69, 25.79], [0.07, 4.03, 25.79], [3.68, 0.24, 25.79], [1.61, 2.16, 28.07], [2.14, 5.96, 28.07], [3.69, 3.79, 28.41], [0.07, 7.58, 28.56], [5.84, 5.43, 28.9], [5.34, 1.65, 28.88], [0.75, 0.19, 31.2], [2.87, 4.01, 31.37], [7.24, 3.42, 30.98], [3.88, 7.26, 30.99], [5.25, 1.63, 33.25], [5.83, 5.33, 33.27], [3.97, 3.68, 33.61], [6.86, 3.71, 52.8], [4.98, 1.81, 53.03], [4.98, 1.82, 50.27], [6.86, 3.71, 50.15], [6.86, 3.71, 47.43], [4.98, 1.82, 47.43], [4.98, 1.82, 44.67], [6.86, 3.71, 44.67], [6.86, 3.71, 41.9], [4.98, 1.82, 41.9], [4.95, 1.85, 39.13], [6.89, 3.72, 39.1], [3.19, 3.74, 35.4], [5.01, 1.82, 36.39], [3.1, 3.71, 52.8], [1.23, 1.81, 53.03], [1.23, 1.82, 50.27], [3.11, 3.71, 50.15], [3.11, 3.71, 47.43], [1.23, 1.82, 47.43], [1.23, 1.82, 44.67], [3.11, 3.71, 44.67], [3.11, 3.71, 41.9], [1.23, 1.82, 41.9], [1.27, 1.85, 39.28], [3.08, 3.72, 39.08], [7.04, 3.66, 36.54], [1.23, 1.76, 35.74], [6.86, 7.5, 52.8], [4.98, 5.61, 53.03], [4.98, 5.61, 50.27], [6.86, 7.5, 50.15], [6.86, 7.51, 47.43], [4.98, 5.61, 47.43], [4.98, 5.61, 44.67], [6.86, 7.51, 44.67], [6.86, 7.51, 41.9], [4.98, 5.61, 41.9], [4.95, 5.59, 39.11], [6.91, 7.5, 39.1], [2.99, 7.48, 36.45], [4.96, 5.66, 36.32], [3.1, 7.5, 52.8], [1.23, 5.61, 53.03], [1.23, 5.61, 50.27], [3.11, 7.5, 50.15], [3.11, 7.51, 47.43], [1.23, 5.61, 47.43], [1.23, 5.61, 44.67], [3.11, 7.51, 44.67], [3.11, 7.51, 41.9], [1.23, 5.61, 41.9], [1.26, 5.58, 39.32], [3.06, 7.5, 39.07], [6.94, 7.51, 36.51], [1.12, 5.6, 35.61]], "relaxed_positions_A": [[4.15, 3.68, 7.45], [5.69, 5.38, 7.62], [5.2, 1.67, 7.51], [0.66, 0.15, 9.77], [2.91, 3.92, 9.59], [7.21, 3.42, 9.74], [3.86, 7.31, 9.84], [5.33, 1.65, 12.0], [5.84, 5.4, 11.97], [0.06, 7.57, 12.33], [3.68, 3.78, 12.42], [2.14, 5.96, 12.82], [1.61, 2.16, 12.82], [6.97, 7.48, 15.09], [4.3, 3.69, 15.09], [0.07, 4.03, 15.09], [3.68, 0.24, 15.09], [1.61, 2.16, 17.36], [2.14, 5.96, 17.36], [3.75, 3.79, 17.77], [0.0, 0.0, 17.77], [5.9, 5.42, 18.17], [5.36, 1.63, 18.17], [0.54, 0.11, 20.44], [3.21, 3.9, 20.44], [7.44, 3.56, 20.44], [3.82, 7.35, 20.44], [5.36, 1.63, 22.71], [5.9, 5.42, 22.71], [0.0, 0.0, 23.12], [3.75, 3.79, 23.12], [2.14, 5.96, 23.52], [1.61, 2.16, 23.52], [6.97, 7.48, 25.79], [4.3, 3.69, 25.79], [0.07, 4.03, 25.79], [3.68, 0.24, 25.79], [1.61, 2.16, 28.07], [2.14, 5.96, 28.07], [3.68, 3.79, 28.46], [0.08, 7.58, 28.58], [5.82, 5.45, 28.87], [5.36, 1.69, 28.86], [0.7, 0.1, 31.13], [2.88, 3.91, 31.3], [7.22, 3.51, 31.08], [3.87, 7.34, 31.04], [5.31, 1.74, 33.21], [5.66, 5.45, 33.21], [3.91, 3.71, 33.64], [6.88, 3.7, 52.81], [5.0, 1.8, 53.04], [5.01, 1.81, 50.28], [6.88, 3.7, 50.16], [6.88, 3.71, 47.44], [5.01, 1.81, 47.44], [5.01, 1.81, 44.68], [6.88, 3.71, 44.68], [6.88, 3.71, 41.91], [5.01, 1.81, 41.91], [4.97, 1.83, 39.12], [6.9, 3.71, 39.17], [3.15, 3.75, 35.41], [5.02, 1.79, 36.39], [3.13, 3.7, 52.81], [1.25, 1.8, 53.04], [1.25, 1.81, 50.28], [3.13, 3.7, 50.16], [3.13, 3.71, 47.44], [1.25, 1.81, 47.44], [1.25, 1.81, 44.68], [3.13, 3.71, 44.68], [3.13, 3.71, 41.91], [1.25, 1.81, 41.91], [1.3, 1.85, 39.06], [3.12, 3.71, 39.17], [6.95, 3.69, 36.59], [1.25, 1.81, 36.1], [6.88, 7.5, 52.81], [5.0, 5.6, 53.04], [5.01, 5.6, 50.28], [6.88, 7.5, 50.16], [6.88, 7.5, 47.44], [5.01, 5.6, 47.44], [5.01, 5.6, 44.68], [6.88, 7.5, 44.68], [6.88, 7.5, 41.91], [5.01, 5.6, 41.91], [4.97, 5.58, 39.1], [6.91, 7.5, 39.17], [3.06, 7.48, 36.51], [5.01, 5.62, 36.36], [3.13, 7.5, 52.81], [1.25, 5.6, 53.04], [1.25, 5.6, 50.28], [3.13, 7.5, 50.16], [3.13, 7.5, 47.44], [1.25, 5.6, 47.44], [1.25, 5.6, 44.68], [3.13, 7.5, 44.68], [3.13, 7.5, 41.91], [1.25, 5.6, 41.91], [1.28, 5.57, 39.15], [3.11, 7.49, 39.14], [6.93, 7.51, 36.58], [1.2, 5.61, 35.99]], "largest_force_eV_per_A": 0.066}, "notes_on_the_results": {"warnings": ["Ba₃GeO's bare levels, and so the dipole, are those of its partly filled plane, and may be far from a real surface's. So may the line-up, where the crystals hardly bond."]}, "run_times": ["structure search with the learned potential PET-MAD and D3 (106 atoms): 173 s on 16 vCPUs (AMD EPYC).", "r²SCAN+rVV10 potentials and edges of a bulk crystal in our DFT code, 2 runs (2 to 20 atoms): 5 to 20 s each on 16 vCPUs (AMD EPYC, Intel Xeon).", "HSE06 band edges of a bulk crystal in our DFT code (20 atoms): 7 s on 60 vCPUs (AMD EPYC).", "HSE06 band edges of a bulk crystal in our DFT code (2 atoms): 6 s on 16 vCPUs (AMD EPYC).", "r²SCAN+rVV10 relaxation of a slab in our DFT code, 3 runs (50 to 106 atoms): 31 to 228 s each on 16 vCPUs (AMD EPYC).", "r²SCAN+rVV10 single point of a slab in our DFT code, 2 runs (56 to 106 atoms): 126 to 535 s each on 16 vCPUs (Intel Xeon).", "r²SCAN+rVV10 single point of a slab in our DFT code (50 atoms): 232 s on 16 vCPUs (AMD EPYC)."]}